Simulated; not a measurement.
{"formula": "La6IrI10", "space_group": "P-1", "property": "Bader charges", "method": {"name": "r²SCAN+rVV10, with Bader's analysis of the density", "program": "our DFT code", "known_error": "In our tests on over 100 crystals, our DFT code's and VASP's mean charges of an element differed by 0.01 e in the median, and by about 0.3 e at most, in perchlorates, where our DFT code's match a calculation with all the electrons."}, "notes": ["Sites are numbered by element in the order of the structure's list, and are given only where an element's atoms differ by 0.05 e or more.", "A Bader charge is not an oxidation state: in a salt it's usually smaller, and in an alloy it also counts how the atoms share the space.", "Our own script averages the atoms' charges, and gives any maximum of the density on a bond between two like atoms of a non-metal or metalloid to those atoms.", "The values leave out spin–orbit coupling.", "The remaining notes are on the crystal's structure and ground state.", "r²SCAN+rVV10 can choose the wrong magnetic order, or give one to a crystal that really has none."], "caution": "The crystal's structure or ground state is in some doubt; see the notes after the results.", "values": {"mean_charges_e": {"La": 1.61, "Ir": -2.75, "I": -0.69}, "charges_of_unlike_sites_e": {"La1": 1.66, "La2": 1.53, "La3": 1.64, "I1": -0.7, "I2": -0.69, "I3": -0.69, "I4": -0.66, "I5": -0.72}, "mean_basin_volumes_Å3": {"La": 24.4, "Ir": 40.0, "I": 51.2}}, "structure": {"cell": {"a": 8.03, "b": 9.897, "c": 10.082, "alpha": 108.76, "beta": 106.33, "gamma": 97.26}, "sites": [["La", "2i", 0.0233, 0.9044, 0.6986], ["La", "2i", 0.1138, 0.7604, 0.0371], ["La", "2i", 0.3684, 0.181, 0.1385], ["Ir", "1a", 0, 0, 0], ["I", "2i", 0.089, 0.8139, 0.3684], ["I", "2i", 0.1969, 0.6312, 0.7251], ["I", "2i", 0.274, 0.4698, 0.0854], ["I", "2i", 0.3793, 0.2784, 0.4733], ["I", "2i", 0.4489, 0.0916, 0.8149]], "relaxed_in": "r²SCAN+rVV10", "starting_structure": "a guess, made by putting other elements into another crystal's structure, and relaxing or resizing it with learned potentials"}, "ground_state": {"method": "r²SCAN+rVV10", "program": "our DFT code", "energy_above_hull_meV_per_atom": 12, "magnetic_order": "ferromagnetic", "kind_of_order_is_decided_in_this_method": false}, "notes_on_the_results": {"notes": ["The remaining notes are on the crystal's structure and ground state.", "The magnetic order is undecided, since a rougher run with opposed spins, which are slight within the atomic spheres, ended near or below parallel spins and wasn't followed up.", "In r²SCAN+rVV10, a gap as narrow as this crystal's is often half the real one, or less."]}, "run_times": {"this_property": ["Our DFT code, r²SCAN+rVV10 single point with Bader charges (17 atoms, 80 k-points, spin-polarised): 4.8 min on 16 vCPUs (Intel Xeon)."]}}